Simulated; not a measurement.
{"what": "One F atom of 5 eV hits bare Si(100), with buckled dimers (p(2×2)), along the normal, as an ion from a plasma would", "aimed_at": "point 1 of an evenly scattered sequence", "series": "Other records change one of the energy, the projectile, the angle, the aim and the surface.", "method": "Born–Oppenheimer dynamics on r²SCAN forces from plane-wave PAW DFT in VASP, at a cutoff of 400 eV, with the PAW files Si_GW, H_GW and F_GW_new, the Γ point, Gaussian smearing of 0.08 eV and no dipole correction. Our script moved the atoms by velocity Verlet, with a varying time step. The slab was relaxed in r²SCAN, to forces of 0.04 eV/Å, and starts at rest, with no thermal or zero-point motion. The F arrives as a neutral atom with 5 eV far from the surface, and stands for an ion that has been neutralised on its way in. It starts spin-polarised, and the total spin is free to change. The atoms at the slab's back are on weak springs, with friction and a mass of at least 16 daltons, so that they take up the shock as a deep solid would. Atoms over 6.1 Å to the side of the first contact have a weaker friction, which takes up what would have spread sideways, unless the projectile has touched them or they're off their sites. Spin-polarised states are tried as atoms come loose. They're also tried every 70 steps while a bond is broken. If a trial's state is lower, and the atom or group that gains the moment is loose, that gets the difference back as motion, having been pulled back by too high a state. Otherwise the difference is lost. Whatever comes clear of the slab is taken out of the cell, and its energy is corrected for the rest of its way by calculating it and the slab apart. The run ends 60 fs after the last atom had 1 eV or was on its way out, or at a limit of time or steps. It goes on for up to 510 fs after the hardest collision while a halogen, or a projectile heavier than He, is driven in and most of the energy is potential, since it may then rebound. If a bond has changed, an atom other than H is over 2 Å from its place, or the slab has gained or lost an atom, it's then relaxed with its back held, which is a sudden quench.", "surface": "The slab was cut from the bulk crystal, with 7 atomic layers and an H-capped back. The lowest 2 layers and their H are held. The p(2×2) buckling stands in for the real face's closely related c(4×2). For this impact it was repeated sideways, to 2 times the area and thickened by 2.7 Å of its crystal. The cell is Si₁₄₄H₃₂, over 236 Å², and 11.9 Å thick. Here only 64 atoms count as its back, and the rest are free.", "known_errors": "This is one trajectory, and no yield or mean. The first collision changes smoothly with the aim and the energy, but what leaves and what damage stays can change wholly with a shift of a few tenths of an Å, as a real surface's vibrations would bring. The surface is undamaged, where one under a plasma is soon disordered. The electrons stay in their ground state, so an ion's neutralisation energy and any heating of the electrons are left out. Along the part of its path that lies no more than 1 Å outside the slab, Lindhard and Scharff's formula puts the projectile's loss to them at 0.7 eV (14% of its energy), which is only a rough guide for so slow an atom. The usual cells' sizes and frictions were tested with the learned potential NEP89 and a ZBL repulsion, on 780 impacts of Ar at 25 to 75 eV on 13 surfaces, against cells of about 800 to 1,500 atoms, which for the amorphous ones were wider but no deeper. The projectile's fate was the same in 97%, and the energy that it kept differed by a mean 0.4% of the impact's. Where either cell lost an atom off its top, both lost as many in about 70%. The counts of broken bonds differed by 28% of their mean. This sort of impact hasn't been checked against measurements.", "doubts": ["Some of these results are doubtful; see the notes after them."], "depths": "Depths count down from the host's top, which is the highest atom of its own elements in the slab at rest, outside any loose molecule, and are negative above that. Bonds are judged by distance.", "first_atoms_near_the_line_of_flight_in_r²SCAN": [{"atom": "Si", "depth_Å": 0.0, "off_the_line_by_Å": 1.79, "bonded_to": "3 Si", "its_shortest_bond_Å": 2.32}, {"atom": "Si", "depth_Å": 1.43, "off_the_line_by_Å": 0.84, "bonded_to": "4 Si", "its_shortest_bond_Å": 2.33}, {"atom": "Si", "depth_Å": 2.67, "off_the_line_by_Å": 1.49, "bonded_to": "4 Si", "its_shortest_bond_Å": 2.38}, {"atom": "Si", "depth_Å": 4.08, "off_the_line_by_Å": 1.92, "bonded_to": "4 Si", "its_shortest_bond_Å": 2.37}], "outcome_in_r²SCAN": "The F stays, and once relaxed lies 2.5 Å beneath the host's top, bonded to 1 Si (1.76 Å). Nothing leaves within 243 fs. Once relaxed, atoms of the slab that have moved by over 1 Å: 2 Si (the deepest began 0.7 Å beneath the host's top). The furthest move is 2.10 Å. Bonds between its remaining atoms that are broken: 1 Si–Si. New ones: 2 Si–Si (2.48 to 2.49 Å).", "the_trajectory_in_r²SCAN": {"fs": 243, "steps": 117, "the_projectile's_greatest_depth_Å": 2.75, "its_closest_approaches_Å": {"Si": 1.45}, "greatest_kinetic_energy_of_one_of_the_slab's_atoms_eV": {"Si": {"in_the_trajectory": 1.46, "from_a_head-on_collision_of_two_free_atoms": 4.81}}, "where_the_energy_is_at_the_end_eV": {"the_motion_of_all_that_left": 0.0, "the_motion_of_all_that_stayed": 2.6, "potential_energy": 1.92, "taken_up_by_friction": 0.58, "lost_by_the_total's_error": -0.1}, "some_steps": {"columns": ["fs", "the projectile's depth, Å", "its kinetic energy, eV", "its nearest atom, Å", "the slab's kinetic energy, eV", "the potential energy, eV"], "rows": [[1.2, -2.81, 6.0, "Si 3.33", 0.0, -0.99], [9.1, -2.18, 6.56, "Si 2.81", 0.01, -1.57], [16.6, -1.55, 7.55, "Si 2.31", 0.06, -2.6], [23.6, -0.92, 8.41, "Si 1.83", 0.17, -3.57], [30.6, -0.3, 6.39, "Si 1.46", 0.13, -1.54], [32.9, -0.13, 5.5, "Si 1.45", 0.34, -0.84], [39.1, 0.3, 4.8, "Si 1.59", 1.8, -1.61], [48.7, 0.8, 3.72, "Si 1.68", 2.73, -1.44], [71.9, 1.62, 1.87, "Si 1.62", 2.68, 0.48], [105.4, 1.83, 1.0, "Si 2.30", 1.41, 2.61], [171.1, 1.98, 0.36, "Si 2.02", 2.36, 2.14], [243.1, 2.75, 0.22, "Si 2.13", 2.38, 1.92]]}}, "the_hardest_collision": {"about": "The step with the greatest force on the projectile, before anything had left. Its potential energy counts from the slab at rest and the projectile far away, and is a single point in each method on r²SCAN's structures. ", "fs": 32.9, "depth_Å": -0.13, "nearest_atom": "Si", "distance_Å": 1.45, "r²SCAN_force_eV_per_Å": 12.6, "the_projectile's_kinetic_energy_eV": 5.5, "potential_energy_eV": {"r²SCAN": -0.84, "r²SCAN+rVV10": -0.92, "PBEsol": -1.44, "RPBE": -0.44}, "the_methods'_spread": "1.00 eV, which is 20% of the impact's energy"}, "afterwards": {"about": "The slab was relaxed in r²SCAN to forces of 0.06 eV/Å, which can leave a few tenths of an eV of strain. The lasting energy is that of this slab over the untouched slab's and the free projectile's. The other methods' are single points on r²SCAN's structures. One k-point couples the damage to its periodic images, so each method's value includes +0.24 eV, by which a shifted 2×2 mesh changes r²SCAN's on the same structures.", "lasting_energy_eV (negative is downhill)": {"r²SCAN": -0.59, "r²SCAN+rVV10": -0.73, "PBEsol": -1.48, "RPBE": -0.2}, "methods_on_its_sign": "too near zero to tell", "starting_places_with_no_like_atom_within_1_Å": "2 Si", "net_moment_before_and_after_μB": [0.0, 1.0], "the_projectile's_place": "1.53 -3.39 -2.54", "the_furthest_moves_of_over_1_Å": ["Si from -1.78 -0.08 0.00 to -3.88 -0.03 0.13", "Si from -3.34 1.48 -0.71 to -4.33 2.23 -0.03"]}, "starting_structure": {"about": "36 atoms at and beneath the first contact, relaxed in r²SCAN. All places are in Cartesian Å, with x and y from the aim, and z from the host's top. The line of flight crosses x = y = 0 at z = 1.99.", "cell": [[10.872, 10.872, 0.0], [-10.872, 10.872, 0.0], [0.0, 0.0, 25.9]], "r²SCAN_gap_on_these_k-points_eV": 0.43, "atoms": ["Si -1.78 -0.08 0.00", "Si -0.88 4.45 -0.01", "Si 4.55 -0.98 -0.01", "Si -4.76 -2.54 -0.70", "Si 0.69 2.89 -0.71", "Si 2.09 -3.95 -0.71", "Si -3.34 1.48 -0.71", "Si -0.12 0.83 -1.43", "Si -2.70 -1.73 -1.43", "Si 2.74 3.70 -1.44", "Si 2.91 -1.90 -1.45", "Si -2.53 3.54 -1.45", "Si 0.04 -4.76 -1.45", "Si -5.40 0.67 -1.45", "Si 5.47 0.67 -1.45", "Si 0.04 6.11 -1.45", "Si -1.33 -3.25 -2.67", "Si 1.39 -0.53 -2.67", "Si 4.11 2.19 -2.68", "Si -1.32 2.18 -2.98", "Si -4.04 -0.53 -2.98", "Si 1.39 4.90 -2.98", "Si 4.11 -3.25 -2.98", "Si 1.39 -5.97 -2.98", "Si 0.05 -1.92 -4.08", "Si 2.73 0.85 -4.08", "Si -2.71 -4.59 -4.08", "Si -2.66 0.81 -4.31", "Si 0.01 3.57 -4.31", "Si 2.77 -4.63 -4.31", "Si -1.27 -0.59 -5.55", "Si 1.41 2.17 -5.55", "Si 1.37 -3.23 -5.55", "Si 4.05 -0.48 -5.55", "Si -4.06 2.20 -5.55", "Si 0.05 0.81 -6.90"]}, "notes_on_the_results": {"doubts": ["The total energy rose by up to 0.10 eV (2% of the impact's energy)."]}, "run_times": ["r²SCAN relaxation in VASP (176 atoms): 1,310 s on 32 vCPUs (Intel Xeon).", "single points of a free atom or molecule in VASP, in several spin states (r²SCAN) (1 atoms): 80 s on 16 vCPUs (AMD EPYC).", "a leg of a r²SCAN trajectory in VASP, 3 runs (177 atoms): 6,454 to 7,547 s each on 32 vCPUs (AMD EPYC, Intel Xeon).", "r²SCAN relaxation in VASP, after an impact (177 atoms): 2,690 s on 32 vCPUs (AMD EPYC).", "single points in VASP (r²SCAN, r²SCAN+rVV10, PBEsol, RPBE), 3 runs (176 to 177 atoms): 286 to 1,543 s each on 32 vCPUs (AMD EPYC).", "single points of a free atom or molecule in VASP, in several spin states (r²SCAN, r²SCAN+rVV10, PBEsol, RPBE) (1 atoms): 267 s on 16 vCPUs (AMD EPYC).", "single point in VASP (r²SCAN), 2 runs (176 to 177 atoms): 540 to 1,208 s each on 32 vCPUs (AMD EPYC, Intel Xeon).", "r²SCAN single point in VASP, with Bader's charges by critic2 (176 atoms): 283 s on 32 vCPUs (AMD EPYC)."]}